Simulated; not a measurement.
{"formula": "FrLaHgTe3", "space_group": "Cmcm", "property": "orbital make-up of the electronic states", "method": {"name": "r²SCAN+rVV10, with Löwdin's projections of the states", "program": "our DFT code", "known_error": "In our tests on 61 crystals, our DFT code and VASP agreed within 0.05 eV on a centre and 1 point on a share nine times in ten, but another choice of orbitals often changes a share by 10 to 60% of itself, and typically moves a centre by 0.1 eV, or by 0.3 for an early metal's d and 0.7 for a metal's p."}, "notes": ["Our DFT code projects the states on free atoms' orbitals, made orthogonal by Löwdin's method, and our own script averages over energy, so counts and shares are approximate.", "A shell's centre is the mean energy of the middle 80% of its filled states, over all its element's atoms, and its marks are the means around their 10% and 90% points. Its count includes its share of the bonds, so a formally empty shell has one too.", "Energies are from the valence-band top, and states are counted down to −12 eV, or −17 for Hg 5d, La 5d, Te 5s and Te 5p. A shell may have gaps between its marks, so its centre is a mean and needn't be a level. Weight in a distant band can pull a mark far out, and the centre too.", "The shares of the highest filled and the lowest empty state are means over any states that are degenerate with them. Those within 0.3 eV can differ, since a flatter band nearby can outweigh that state.", "The d shell of La is wide enough to take in part of the neighbours' states, so its weight in the filled states can be too high.", "The f shell of La is empty in the free atom, so its count is mixed in from other states, and its weight in the filled states depends much on the projection.", "These states are calculated without spin–orbit coupling, which would split Hg 5d and Te 5p.", "The remaining notes are on the crystal's structure and ground state.", "Nearly all the compounds of Fr from which the hull is built are copies of like elements' compounds, so a missing competing phase is likelier than usual.", "The gap in r²SCAN+rVV10 is typically 20 to 30% too narrow, by our tests.", "With spin–orbit coupling a gap in r²SCAN+rVV10 is usually too narrow, so it needn't be nearer the real one than the gap without."], "caution": "Some of these results are doubtful; see the notes after them.", "values": {"filled_shells": {"Hg 5d": {"electrons_per_atom": 9.9, "centre_eV": -6.75, "lower_mark_eV": -7.1, "upper_mark_eV": -6.5}, "La 5d": {"electrons_per_atom": 1.9, "centre_eV": null, "lower_mark_eV": null, "upper_mark_eV": -1.0}, "La 4f": {"electrons_per_atom": 0.2, "centre_eV": -0.83, "lower_mark_eV": -3.2, "upper_mark_eV": -0.3}, "Te 5s": {"electrons_per_atom": 1.8, "centre_eV": -10.31, "lower_mark_eV": -10.8, "upper_mark_eV": -7.9}, "Te 5p": {"electrons_per_atom": 4.8, "centre_eV": -1.49, "lower_mark_eV": -3.7, "upper_mark_eV": -0.5}}, "shares_within_0.3_eV_of_the_valence_band_top_percent": {"Te 5p": 88, "La 4f": 6, "Hg 5d": 2, "La 5d": 2, "the rest": 2}, "shares_within_0.3_eV_of_the_conduction_band_bottom_percent": {"Te 5p": 32, "La 5d": 9, "Te 5s": 8, "La 4f": 1, "the rest": 50}, "shares_of_the_highest_filled_state_percent": {"Te 5p": 89, "La 4f": 7, "Hg 5d": 3, "the rest": 1}, "shares_of_the_lowest_empty_state_percent": {"Te 5p": 27, "Te 5s": 11, "La 5d": 9, "the rest": 52}}, "structure": {"cell": {"a": 4.647, "b": 16.969, "c": 12.119}, "sites": [["Fr", "4c", 0, 0.2532, 0.25], ["Hg", "4c", 0, 0.543, 0.25], ["La", "4a", 0, 0, 0], ["Te", "4c", 0, 0.9364, 0.25], ["Te", "8f", 0, 0.3719, 0.5515]], "relaxed_in": "r²SCAN+rVV10", "starting_structure": "a guess, made by putting other elements into a structure that a learned potential had relaxed, and scaling its cell"}, "ground_state": {"method": "r²SCAN+rVV10", "program": "our DFT code", "energy_above_hull_meV_per_atom": 0, "magnetic_order": "none"}, "notes_on_the_results": {"notes": ["Part of La 5d lies far down, among the s bands, which pull its lower mark down to −9.1 eV, and can pull its centre too, which comes out at −2.45 eV, so neither is given as a value.", "The rest of the states lies in shells that aren't named, such as most elements' outer s, or in no orbital, as between the atoms. At the conduction-band bottom it is so large that the named shells are a poor description. Most metals' empty p shells aren't projected on, so their neighbours' counts and shares take in part of that weight."]}, "run_times": {"this_property": ["Our DFT code, r²SCAN+rVV10 single point with density of states (12 atoms, 108 k-points, 845-point k-mesh for the density of states): 2.0 min on 16 vCPUs (Intel Xeon)."]}}